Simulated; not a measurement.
{"property": "how strain changes a point defect's energies", "host": "zinc-blende GaAs", "formula": "GaAs", "defect": "Cl on a site of As", "symbol": "Cl_As", "method": "Plane-wave PAW DFT, in a supercell of 256 sites with one k-point away from Γ, Gaussian smearing of 0.01 eV and no symmetry, at 0 K and without vibrations, dispersion or spin–orbit coupling. Each charge starts from its own lowest site, structure and spin, which a search of many sites, rebonded shapes and random moves had found in r²SCAN and HSE06, without strain. Other low shapes or spins were tried again here, and any that came lower was taken. HSE06 relaxed the atoms to 0.005 eV/Å without strain, and to 0.01 at each strain of the series. DD-r²SCAN and r²SCAN each moved the atoms again, without strain. Each method has its own lattice and elastic constants, and its cutoff's middle is 390 eV in HSE06, 450 eV in DD-r²SCAN and 450 eV in r²SCAN. DD-r²SCAN is a dielectric-dependent global hybrid on r²SCAN, whose 8.6% of exact exchange is the inverse of r²SCAN's optical permittivity. G₀W₀ gives only the slope of the host's gap, on r²SCAN's orbitals and lattice and among 6×6×6 k-points, and warned that its gap or screening isn't converged. Each relaxed cell was searched for lower electronic states. A strained one starts from the unstrained structure and magnetic order, so another form may come lower under strain. Dipoles come from the stress less the perfect supercell's, averaged over the defect's own symmetry. Charged formation energies have Kumagai and Oba's correction, with r²SCAN's static permittivity and its slope in the strain. Their dipoles take the band edge's own slope, in place of the program's estimated offset.", "known_error": "Against measurements, and as a share of their mean size, HSE06 missed the volumes of 12 dopants in Si, Ge, GaAs and diamond by 20% on average, the pressure shifts of 16 levels in Si, Ge, GaAs and InP by 19%, and the traceless dipoles of 6 defects in Si and diamond by 26%, with every clear sign right. Most of those levels' shifts are largely the band's own. No other host was checked, and so no oxide or nitride.", "definitions": "Strain and stress are positive in tension. The conventional cell's a lies along x and its b in the plane of x and y, and tensors are listed as xx, yy, zz, yz, xz and xy. The elastic dipole is minus the formation energy's slope in the strain, with the atoms' chemical potentials fixed. The relaxation volume is that energy's slope in the pressure, where 1 Å³ is 6.24 meV/GPa. It's the crystal's change of volume at a fixed number of sites. An atom's listed neighbours are only its nearest, and may leave out bonds that are over about a tenth longer. A charged defect's values depend on where its electrons go, and have the Fermi level tied to the valence band's top unless they name the conduction band. Where a strain splits either edge, dipoles and slopes take its mean, while the series takes the highest valence state and the lowest conduction one. Under biaxial strain the crystal is a film on the named plane with a free face, and under uniaxial stress a bar along the named direction with free sides, both by linear elasticity. Slopes are for the printed orientation under each equivalent plane or direction. The series takes at each sign the one that lowers the energy most, as if the defect could turn. Each charge is oriented and turned by itself, so the difference of two charges' printed slopes needn't be a level's.", "notes": [], "host_crystal": {"space_group": "F-43m", "a_b_c_Å": {"HSE06": [5.684, 5.684, 5.684], "DD-r²SCAN": [5.658, 5.658, 5.658], "r²SCAN": [5.668, 5.668, 5.668]}, "volume_per_atom_Å3": {"HSE06": 22.95, "DD-r²SCAN": 22.64, "r²SCAN": 22.76}, "bulk_modulus_GPa": {"HSE06": 72, "DD-r²SCAN": 75, "r²SCAN": 72}, "elastic_constants_in_HSE06_GPa": {"C11": 117, "C12": 50, "C44": 60}, "band_gap_eV": {"HSE06": 1.28, "DD-r²SCAN": 1.4, "r²SCAN": 0.96}, "gap_under_pressure_meV_per_GPa": {"HSE06": 117.0, "DD-r²SCAN": 113.9, "r²SCAN": 110.7, "G₀W₀": 123.9}, "dipole_to_add_per_unit_charge_for_the_conduction_band_in_HSE06_eV": [8.4, 8.4, 8.4, 0.0, 0.0, 0.0]}, "states": [{"charge": 2, "net_spin_μB": 0, "structure_in_HSE06": {"point_group_within_0.04_Å": "-43m", "in_words": "One Cl has 4 Ga at 2.75 to 2.76 Å, and lies on a site of As, which in the perfect crystal has 4 neighbours at a mean 2.46 Å.", "nearest_atoms_Å": ["Cl 0.00 0.00 0.00", "Ga -1.59 1.59 -1.59", "Ga 1.59 -1.59 -1.59", "Ga -1.59 -1.59 1.59", "Ga 1.59 1.59 1.59"]}, "Bader_charges_and_volumes_in_HSE06": "Cl -0.70 e and 29.8 Å³; the perfect host's As -0.82 e and 29.4 Å³; the perfect host's Ga +0.82 e and 16.5 Å³", "elastic_dipole_eV": {"HSE06": [5.8, 5.8, 5.8, 0.0, 0.0, 0.0], "DD-r²SCAN": [5.7, 5.7, 5.7, 0.0, 0.0, 0.0], "r²SCAN": [5.7, 5.7, 5.7, 0.0, 0.0, 0.0]}, "relaxation_volume_Å3": {"HSE06": 12.9, "DD-r²SCAN": 12.1, "r²SCAN": 12.7}, "relaxation_volume_with_the_Fermi_level_at_the_conduction_band_Å3": {"HSE06": 50.4, "DD-r²SCAN": 48.6, "r²SCAN": 48.1}, "slopes_of_the_formation_energy": {"meV_per_%_of_biaxial_strain": {"(0 0 1), (0 1 0), (1 0 0)": {"HSE06": -67, "DD-r²SCAN": -65, "r²SCAN": -66}}, "meV_per_%_of_strain_under_uniaxial_stress": {"[1 1 0], [1 -1 0], [1 0 -1], [0 1 1], [0 1 -1], [1 0 1]": {"HSE06": -33, "DD-r²SCAN": -32, "r²SCAN": -32}}}}, {"charge": 0, "net_spin_μB": 0, "structure_in_HSE06": {"point_group_within_0.04_Å": "mm2", "in_words": "One Cl has 2 Ga at 2.41 Å, and lies 0.97 Å from a site of As, which in the perfect crystal has 4 neighbours at a mean 2.46 Å. The host's other largest moves are Ga by 0.71 Å, Ga by 0.71 Å, Ga by 0.44 Å and Ga by 0.44 Å.", "nearest_atoms_Å": ["Cl 0.00 0.00 0.00", "Ga 0.80 -1.61 -1.60", "Ga 0.80 1.60 1.61", "Ga -2.67 0.95 -0.95", "Ga -2.67 -0.96 0.96"]}, "Bader_charges_and_volumes_in_HSE06": "Cl -0.72 e and 26.1 Å³", "elastic_dipole_eV": {"HSE06": [8.2, -2.7, -2.7, 5.6, 0.0, 0.0], "DD-r²SCAN": [8.6, -2.8, -2.8, 5.8, 0.0, 0.0], "r²SCAN": [8.3, -2.7, -2.7, 5.7, 0.0, 0.0]}, "relaxation_volume_Å3": {"HSE06": 2.1, "DD-r²SCAN": 2.1, "r²SCAN": 2.2}, "slopes_of_the_formation_energy": {"meV_per_%_of_biaxial_strain": {"(0 0 1), (0 1 0)": {"HSE06": -78, "DD-r²SCAN": -82, "r²SCAN": -79}, "(1 0 0)": {"HSE06": 123, "DD-r²SCAN": 129, "r²SCAN": 124}}, "meV_per_%_of_strain_under_uniaxial_stress": {"[1 1 0], [1 -1 0], [1 0 -1], [1 0 1]": {"HSE06": -38, "DD-r²SCAN": -40, "r²SCAN": -39}, "[0 1 1]": {"HSE06": 3, "DD-r²SCAN": 4, "r²SCAN": 3}, "[0 1 -1]": {"HSE06": 118, "DD-r²SCAN": 122, "r²SCAN": 119}}}}], "levels": [{"transition": "(+2/0)", "above_the_valence_band_eV": {"HSE06": 1.1, "DD-r²SCAN": 1.08, "r²SCAN": 0.86}, "growth_of_its_distance_from_the_valence_band_meV_per_GPa": {"HSE06": -34, "DD-r²SCAN": -31, "r²SCAN": -33}, "growth_of_its_distance_from_the_conduction_band_meV_per_GPa": {"HSE06": 151, "DD-r²SCAN": 145, "r²SCAN": 143}}], "agreement_of_the_methods": "Each of the defect's volumes and slopes has 3 methods. Of the 11 that aren't close to zero, they agree on every sign, and their range is a median 4% of the largest size. They agree on the order of the charges' volumes.", "series_in_HSE06": {"hydrostatic_pressure": {"volume_change_%": [-1.5, 0.0, 1.5], "pressure_GPa": [1.12, 0.0, -1.04], "band_gap_eV": [1.413, 1.285, 1.158], "charge_+2": {"change_in_formation_energy_meV": [86, 0, -86], "the_same_at_the_conduction_band_meV": [342, 0, -339], "mean_distance_from_Cl_to_its_4_nearest_Ga_Å": [2.733, 2.755, 2.778]}, "charge_0": {"change_in_formation_energy_meV": [10, 0, -18], "mean_distance_from_Cl_to_its_2_nearest_Ga_Å": [2.4, 2.409, 2.42]}, "(+2/0)_above_the_valence_band_eV": [1.066, 1.104, 1.138]}, "biaxial_strain_on_(0 0 1)_unless_another_is_named": {"strain_%": [-2.0, -1.0, 0.0, 1.0, 2.0], "stress_GPa": [-2.67, -1.29, 0.0, 1.2, 2.32], "volume_change_per_unit_strain": 1.15, "band_gap_eV": [1.392, 1.342, 1.285, 1.114, 0.947], "rise_of_the_valence_top_beyond_its_mean_slope_meV": [82, 39, 0, 72, 141], "what_spin–orbit_coupling_would_add_to_that_rise_meV": [1, 1, 0, -29, -48], "charge_+2": {"change_in_formation_energy_meV": [276, 139, 0, 72, 129], "the_same_at_the_conduction_band_meV": [491, 254, 0, -269, -547], "mean_distance_from_Cl_to_its_4_nearest_Ga_Å": [2.721, 2.738, 2.755, 2.773, 2.792]}, "charge_0": {"plane": ["(1 0 0)", "(1 0 0)", null, "(0 0 1)", "(0 0 1)"], "change_in_formation_energy_meV": [-294, -135, 0, -80, -165], "mean_distance_from_Cl_to_its_2_nearest_Ga_Å": [2.374, 2.392, 2.409, 2.412, 2.414]}, "(+2/0)_above_the_valence_band_eV": [0.819, 0.967, 1.104, 1.028, 0.957], "notes": ["At +2%, (+2/0) lies in the conduction band, so the charge 0 isn't stable in the gap there, though the supercell holds it."]}, "uniaxial_stress_along_[1 1 0]_unless_another_is_named": {"strain_%": [-1.0, 0.0, 1.0], "stress_GPa": [-1.25, 0.0, 1.19], "volume_change_per_unit_strain": 0.56, "band_gap_eV": [1.27, 1.285, 1.2], "rise_of_the_valence_top_beyond_its_mean_slope_meV": [59, 0, 34], "what_spin–orbit_coupling_would_add_to_that_rise_meV": [-24, 0, -7], "charge_+2": {"change_in_formation_energy_meV": [147, 0, 32], "the_same_at_the_conduction_band_meV": [118, 0, -138], "mean_distance_from_Cl_to_its_4_nearest_Ga_Å": [2.748, 2.755, 2.766]}, "charge_0": {"direction": ["[0 1 -1]", null, "[1 1 0]"], "change_in_formation_energy_meV": [-124, 0, -45], "mean_distance_from_Cl_to_its_2_nearest_Ga_Å": [2.408, 2.409, 2.414]}, "(+2/0)_above_the_valence_band_eV": [0.968, 1.104, 1.065]}}, "run_times": ["HSE06 relaxation and search for lower states of the perfect supercell, in the DFT code (256 atoms): 90 s on one H200.", "HSE06 relaxation and search for lower states, in the DFT code, 2 runs (256 atoms): 90 to 96 s each on one H200.", "HSE06 relaxations and searches for lower states under strain of the perfect supercell, in the DFT code, 5 runs (256 atoms): 166 to 311 s each on one H200.", "HSE06 relaxations and searches for lower states under strain, in the DFT code, 2 runs (256 atoms): 620 to 688 s each on one H200.", "r²SCAN relaxation and search for lower states of the perfect supercell, in the DFT code (256 atoms): 281 s on 32 vCPUs (AMD EPYC).", "r²SCAN relaxation, in the DFT code, 2 runs (256 atoms): 393 to 419 s each on 16 vCPUs (AMD EPYC).", "DD-r²SCAN relaxation and search for lower states of the perfect supercell, in the DFT code (256 atoms): 122 s on one H200.", "DD-r²SCAN relaxation and search for lower states, in the DFT code, 2 runs (256 atoms): 110 to 118 s each on one H200.", "r²SCAN relaxation and search for lower states, in the DFT code, 2 runs (256 atoms): 429 to 450 s each on 32 vCPUs (AMD EPYC, Intel Xeon)."]}